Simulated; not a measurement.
{"series": "Thermal ALD from Ru(cymene)(chd) and O2 and then H2", "what_changes": "the film or its face", "about": "These values are gathered from the members' own records, and the series may have further members that aren't given here. A pair of members is compared in the methods that have both. The methods disagree on it if two put it in opposite orders, each by more than any stated margin, and it's otherwise too close to tell if one is within that margin. Signs are counted likewise. A percentage is null where the mean size is within the margin. Agreement between methods doesn't show that they're right.", "quantities": [{"quantity": "the lowest temperature at which the film grows, limited or not, in K", "methods_and_checks": ["Our own mean-field simulations of thermal ALD on one face of the film, every 25 °C from 50 to 650 °C, with rate constants from plane-wave DFT: rev-vdW-DF2's structures and vibrations, and each functional's single points. Doses are 10 Pa of the precursor for 2 s and 100 Pa of each co-reactant for 10 s. optB88-vdW is close kin to rev-vdW-DF2, and RPBE has no dispersion, which can give a molecule a false barrier to landing. The model has only the film's own surface and buries free carbon only where a quantity says so, so it can miss the decomposition that ends a real window. It assumes that by-products never return, so that an uphill cycle can run, that a dose of Si or B limits itself, and that just one layer of a compound film can react in a cycle, and mixes freely. It also assumes that H and a co-reactant's own species don't crowd the precursor's, though in DFT's layers they do. Many windows rest on that, so a note gives rev-vdW-DF2's value with shared crowding where it differs. Each cycle has its own list of steps, whose choice can change a carbon-bearing precursor's growth hundreds of times, and decide whether there is any. A full layer can jam, since a step's products need their whole size in it, which can give a false lack of growth. Growth can be very sensitive to those sizes: making one residue 7% smaller cut one cycle's a hundredfold, and giving fragments that differ only in H their own sizes, in place of one, moved some onsets by over 200 K, in several functionals alike. Growth counts as the film's where it's near its composition, the precursor doesn't go on depositing with its residues, and no one foreign solid stays favoured, with over one atom a nm² of its foreign elements on the face, through all the doses (in unlimited growth, the precursor's) of the last cycle, or of most of the last ones where they swing. One usually is after some dose, so a real film may be impure. Growth doesn't count as self-limited where a longer dose of the precursor, or of a co-reactant with Al or Zn, was found to raise the deposit steeply, to several layers. All four functionals put every checked deposition from a halide, a carbonyl or RuO4 too far uphill, by about half of its enthalpy's mean size, so a lack of growth, or etching, may be false even where they agree. This model missed our pass mark against published processes (70% of each outcome right, and temperatures within 50 K, better than guessing their median and 75% in order). So did an earlier version, whose cases guided its changes. It ran at its own doses, on flat faces, and is fitted to no case, but wasn't built blind to any. Growth counted, self-limited or not, at any temperature that the paper tried, unless one foreign solid stayed favoured. The figures are rev-vdW-DF2's. Its new cases are too few for a pass. Of 6 processes that grew the metal, it grew it in 3, but all of those are just old cases with one more dose. In 6 that grew an oxide or a nitride, it grew no metal, but nothing else either. For 7 precursors, its temperatures of decomposition were a mean 219 K from the published ones (42% of the absolute temperature; +162 K with its sign), or 120 K (23%; +40 K) if their carbon can become graphite, against 85 K for guessing their median. Many of the published ones are only upper bounds, and one is disputed. On the old cases, which are no test of the changes, it grew the metal in 19 of the 24 that did (RPBE in 4, and rev-vdW-DF2 in 2 if every adsorbate crowds every other), and wrongly in 3 of the 11 that didn't. It was off by 78 K (16%; +58 K) in 18 lowest reported temperatures of growth, against 47 K for guessing, and by 267 K (50%; +255 K) in 8 of decomposition, or 126 K (24%; +37 K) with graphite, against 86 K. Temperatures outside 50 to 650 °C count as those ends, and without graphite 9 of the 15 precursors didn't decompose below 650 °C. Most of the processes that grew the metal burn the ligands of Ru, Rh or Ir, and none confirms the model's growth from a chloride, or of a silicide or an aluminide. The model also missed our pass mark on published processes for Co, Cu, Ni, Pt, W and four nitrides, with no silicide or aluminide among them. They were listed beforehand, but the model was then changed after runs on closely related cycles, and a few weren't calculated. In rev-vdW-DF2 it grew the metal in 13 of 15 that did (7 if every adsorbate crowds every other, and 4 in RPBE), though two of those were only a Cu precursor's own decomposition. The count stayed at 13 until more of nitrogen's steps were added, which made it 14, but that came after these results had been seen, so the gain is no test. It grew the metal in just 2 of 12 more that had been set aside as poorer tests. It grew a conducting nitride in 2 of 10 that did, and only from 450 °C. Of 28 that gave an oxide, another nitride or nothing, it wrongly grew the conductor in 11 (4 with that crowding), and nothing in 14. With O₂ or O₃ as the only co-reactant, all 12 processes of Co, Cu, Ni and W really gave oxides, but it gave the metal in 7. It was off by a mean 122 K (23% of the absolute temperature; +89 K with its sign) in 11 lowest reported temperatures of growth, most of all on the nitrides, against 79 K for guessing their median. In 11 temperatures of decomposition, many only bounds and none on Cu or Ni, it was off by 264 K (51%; +264 K), or 135 K (26%; +84 K) with graphite, against 66 K. Those figures count as 650 °C the 2 that didn't grow below that, and the 7 that didn't decompose (1 with graphite)."], "members": [{"member": "Ru(0001)", "note": "None up to 923 K in RPBE. With shared crowding, 748 K. At 300 °C rev-vdW-DF2 favours solid C after Ru(cymene)(chd), by 0.74 eV an atom; and RuO2 after O2, by 0.68 eV an atom. The model keeps such atoms on top, for another dose to remove, so a real film may be less pure, or that solid. The precursor's carbon has no sink in the model's main runs, so any that stays shuts the face, and limits the growth by assumption. A lack of deposition by the precursor alone, or a window's upper end, is therefore no sign that it's stable. In the other limit, if its carbon can also become graphite with no barrier, which may be too easy, the precursor alone first goes on depositing at 250 °C in rev-vdW-DF2. Only bare C atoms and chains become graphite, so any other fragments can jam the face, and delay that by over 100 K. RuO2 leaves as fast as its vapour pressure in the model allows at 500 °C in RPBE. That rate is an upper bound, and the pressure can be several powers of ten off, so any etching, onset or end of growth there is unsure. Up to 400 °C the film is etched as RuO4 in only some functionals (350 to 400 °C in RPBE), so that may be their error.", "rev-vdW-DF2": 448.0, "r²SCAN+rVV10": 473.0, "optB88-vdW": 448.0}, {"member": "Ru(10-11)", "note": "None up to 923 K in RPBE. With shared crowding, 673 K. At 250 °C rev-vdW-DF2 favours solid C after Ru(cymene)(chd), by 0.54 eV an atom; and RuO2 after O2, by 0.72 eV an atom. The model keeps such atoms on top, for another dose to remove, so a real film may be less pure, or that solid. The precursor's carbon has no sink in the model's main runs, so any that stays shuts the face, and limits the growth by assumption. A lack of deposition by the precursor alone, or a window's upper end, is therefore no sign that it's stable. In the other limit, if its carbon can also become graphite with no barrier, which may be too easy, the precursor alone first goes on depositing at 300 °C in rev-vdW-DF2. Only bare C atoms and chains become graphite, so any other fragments can jam the face, and delay that by over 100 K. RuO3 leaves as fast as its vapour pressure in the model allows at 625 to 650 °C in r²SCAN+rVV10. That rate is an upper bound, and the pressure can be several powers of ten off, so any etching, onset or end of growth there is unsure. At 225 °C in rev-vdW-DF2; 275 °C in r²SCAN+rVV10 the cycles don't settle, but swing, and their mean is given. Such swings need the model's uniform layer, and may not be real. Up to 400 °C the film is etched as RuO4 in only some functionals (325 to 400 °C in RPBE), so that may be their error. Near or below the simulated amounts of O*, DFT's layers rebuild the face or react, so their saturation is unsure, and a real face may go on reacting.", "rev-vdW-DF2": 348.0, "r²SCAN+rVV10": 373.0, "optB88-vdW": 373.0}, {"member": "Ru(10-15)", "note": "Perhaps lower in optB88-vdW. With shared crowding, 648 K. At 275 °C rev-vdW-DF2 favours solid C after Ru(cymene)(chd), by 0.25 eV an atom; and RuO2 after O2, by 0.70 eV an atom; and C after H2, by 0.19 eV an atom. The model keeps such atoms on top, for another dose to remove, so a real film may be less pure, or that solid. At 150 °C in optB88-vdW; 100 °C in RPBE the deposit rises in step with the precursor's dose, though the precursor alone deposits almost nothing. That run has only the shared steps, and may crowd the precursor's own O, N or Si differently, so either result may be false. In the model all sites are alike, and each fragment and top has the best place that was found, so on this face every site can act as the step's edge, and the terraces have no paths of their own. As the precursor lands, a ligand already lets go of much of its hold on the metal, so its binding includes that, and its first barriers aren't those of the whole molecule. Whether a search finds such a form is partly chance, and can make similar precursors' binding differ by over 2 eV. The precursor's carbon has no sink in the model's main runs, so any that stays shuts the face, and limits the growth by assumption. A lack of deposition by the precursor alone, or a window's upper end, is therefore no sign that it's stable. In the other limit, if its carbon can also become graphite with no barrier, which may be too easy, the precursor alone first goes on depositing at 225 °C in rev-vdW-DF2. Only bare C atoms and chains become graphite, so any other fragments can jam the face, and delay that by over 100 K. RuO2 or RuO3 leaves as fast as its vapour pressure in the model allows at 550 to 650 °C in rev-vdW-DF2; 600 to 650 °C in r²SCAN+rVV10; 525 to 650 °C in optB88-vdW; 400 to 575 °C in RPBE. That rate is an upper bound, and the pressure can be several powers of ten off, so any etching, onset or end of growth there is unsure. Growth counts as self-limited at 350 to 450 °C in rev-vdW-DF2; 375 to 425 °C in optB88-vdW, though it's unlimited at a lower temperature. Only thresholds tell the two apart, so it may still rise in step with the dose. Up to 400 °C the film is etched as RuO4 in only some functionals (400 °C in RPBE), so that may be their error.", "rev-vdW-DF2": 423.0, "r²SCAN+rVV10": 448.0, "optB88-vdW": 323.0, "RPBE": 373.0}], "agreement": {"margin": 25.0, "all methods but RPBE": {"on_each_member's_sign": {"agree": 3, "disagree": 0}, "on_each_pair's_order": {"agree": 1, "disagree": 1, "too_close_to_tell": 1}}, "all methods": {"on_each_member's_sign": {"agree": 3, "disagree": 0}, "on_each_pair's_order": {"agree": 1, "disagree": 1, "too_close_to_tell": 1}}, "r²SCAN+rVV10 against rev-vdW-DF2": {"on_each_member's_sign": {"agree": 3, "disagree": 0}, "on_each_pair's_order": {"agree": 2, "disagree": 0, "too_close_to_tell": 1}, "mean_difference": 25.0, "mean_absolute_difference_as_percent_of_the_mean_size": 6.2, "mean_absolute_difference_in_changes_between_members_as_percent_of_their_mean_size": 0.0}, "optB88-vdW against rev-vdW-DF2": {"on_each_member's_sign": {"agree": 3, "disagree": 0}, "on_each_pair's_order": {"agree": 1, "disagree": 1, "too_close_to_tell": 1}, "mean_difference": -25.0, "mean_absolute_difference_as_percent_of_the_mean_size": 10.3, "mean_absolute_difference_in_changes_between_members_as_percent_of_their_mean_size": 125.0}}}, {"quantity": "the lowest temperature at which one dose of the precursor by itself leaves a C atom a nm² in broken ligands, in K", "methods_and_checks": ["Our own mean-field simulations of thermal ALD on one face of the film, every 25 °C from 50 to 650 °C, with rate constants from plane-wave DFT: rev-vdW-DF2's structures and vibrations, and each functional's single points. Doses are 10 Pa of the precursor for 2 s and 100 Pa of each co-reactant for 10 s. optB88-vdW is close kin to rev-vdW-DF2, and RPBE has no dispersion, which can give a molecule a false barrier to landing. The model has only the film's own surface and buries free carbon only where a quantity says so, so it can miss the decomposition that ends a real window. It assumes that by-products never return, so that an uphill cycle can run, that a dose of Si or B limits itself, and that just one layer of a compound film can react in a cycle, and mixes freely. It also assumes that H and a co-reactant's own species don't crowd the precursor's, though in DFT's layers they do. Many windows rest on that, so a note gives rev-vdW-DF2's value with shared crowding where it differs. Each cycle has its own list of steps, whose choice can change a carbon-bearing precursor's growth hundreds of times, and decide whether there is any. A full layer can jam, since a step's products need their whole size in it, which can give a false lack of growth. Growth can be very sensitive to those sizes: making one residue 7% smaller cut one cycle's a hundredfold, and giving fragments that differ only in H their own sizes, in place of one, moved some onsets by over 200 K, in several functionals alike. Growth counts as the film's where it's near its composition, the precursor doesn't go on depositing with its residues, and no one foreign solid stays favoured, with over one atom a nm² of its foreign elements on the face, through all the doses (in unlimited growth, the precursor's) of the last cycle, or of most of the last ones where they swing. One usually is after some dose, so a real film may be impure. Growth doesn't count as self-limited where a longer dose of the precursor, or of a co-reactant with Al or Zn, was found to raise the deposit steeply, to several layers. All four functionals put every checked deposition from a halide, a carbonyl or RuO4 too far uphill, by about half of its enthalpy's mean size, so a lack of growth, or etching, may be false even where they agree. This model missed our pass mark against published processes (70% of each outcome right, and temperatures within 50 K, better than guessing their median and 75% in order). So did an earlier version, whose cases guided its changes. It ran at its own doses, on flat faces, and is fitted to no case, but wasn't built blind to any. Growth counted, self-limited or not, at any temperature that the paper tried, unless one foreign solid stayed favoured. The figures are rev-vdW-DF2's. Its new cases are too few for a pass. Of 6 processes that grew the metal, it grew it in 3, but all of those are just old cases with one more dose. In 6 that grew an oxide or a nitride, it grew no metal, but nothing else either. For 7 precursors, its temperatures of decomposition were a mean 219 K from the published ones (42% of the absolute temperature; +162 K with its sign), or 120 K (23%; +40 K) if their carbon can become graphite, against 85 K for guessing their median. Many of the published ones are only upper bounds, and one is disputed. On the old cases, which are no test of the changes, it grew the metal in 19 of the 24 that did (RPBE in 4, and rev-vdW-DF2 in 2 if every adsorbate crowds every other), and wrongly in 3 of the 11 that didn't. It was off by 78 K (16%; +58 K) in 18 lowest reported temperatures of growth, against 47 K for guessing, and by 267 K (50%; +255 K) in 8 of decomposition, or 126 K (24%; +37 K) with graphite, against 86 K. Temperatures outside 50 to 650 °C count as those ends, and without graphite 9 of the 15 precursors didn't decompose below 650 °C. Most of the processes that grew the metal burn the ligands of Ru, Rh or Ir, and none confirms the model's growth from a chloride, or of a silicide or an aluminide. The model also missed our pass mark on published processes for Co, Cu, Ni, Pt, W and four nitrides, with no silicide or aluminide among them. They were listed beforehand, but the model was then changed after runs on closely related cycles, and a few weren't calculated. In rev-vdW-DF2 it grew the metal in 13 of 15 that did (7 if every adsorbate crowds every other, and 4 in RPBE), though two of those were only a Cu precursor's own decomposition. The count stayed at 13 until more of nitrogen's steps were added, which made it 14, but that came after these results had been seen, so the gain is no test. It grew the metal in just 2 of 12 more that had been set aside as poorer tests. It grew a conducting nitride in 2 of 10 that did, and only from 450 °C. Of 28 that gave an oxide, another nitride or nothing, it wrongly grew the conductor in 11 (4 with that crowding), and nothing in 14. With O₂ or O₃ as the only co-reactant, all 12 processes of Co, Cu, Ni and W really gave oxides, but it gave the metal in 7. It was off by a mean 122 K (23% of the absolute temperature; +89 K with its sign) in 11 lowest reported temperatures of growth, most of all on the nitrides, against 79 K for guessing their median. In 11 temperatures of decomposition, many only bounds and none on Cu or Ni, it was off by 264 K (51%; +264 K), or 135 K (26%; +84 K) with graphite, against 66 K. Those figures count as 650 °C the 2 that didn't grow below that, and the 7 that didn't decompose (1 with graphite)."], "members": [{"member": "Ru(0001)", "note": "None up to 923 K in RPBE. Perhaps lower in rev-vdW-DF2, r²SCAN+rVV10 and optB88-vdW. The precursor's carbon has no sink in the model's main runs, so any that stays shuts the face, and limits the growth by assumption. A lack of deposition by the precursor alone, or a window's upper end, is therefore no sign that it's stable. In the other limit, if its carbon can also become graphite with no barrier, which may be too easy, the precursor alone first goes on depositing at 250 °C in rev-vdW-DF2. Only bare C atoms and chains become graphite, so any other fragments can jam the face, and delay that by over 100 K.", "rev-vdW-DF2": 323.0, "r²SCAN+rVV10": 323.0, "optB88-vdW": 323.0}, {"member": "Ru(10-11)", "note": "None up to 923 K in RPBE. Perhaps lower in rev-vdW-DF2, r²SCAN+rVV10 and optB88-vdW. The precursor's carbon has no sink in the model's main runs, so any that stays shuts the face, and limits the growth by assumption. A lack of deposition by the precursor alone, or a window's upper end, is therefore no sign that it's stable. In the other limit, if its carbon can also become graphite with no barrier, which may be too easy, the precursor alone first goes on depositing at 300 °C in rev-vdW-DF2. Only bare C atoms and chains become graphite, so any other fragments can jam the face, and delay that by over 100 K.", "rev-vdW-DF2": 323.0, "r²SCAN+rVV10": 323.0, "optB88-vdW": 323.0}, {"member": "Ru(10-15)", "note": "Perhaps lower in rev-vdW-DF2, r²SCAN+rVV10, optB88-vdW and RPBE. At 150 °C in optB88-vdW; 100 °C in RPBE the deposit rises in step with the precursor's dose, though the precursor alone deposits almost nothing. That run has only the shared steps, and may crowd the precursor's own O, N or Si differently, so either result may be false. In the model all sites are alike, and each fragment and top has the best place that was found, so on this face every site can act as the step's edge, and the terraces have no paths of their own. As the precursor lands, a ligand already lets go of much of its hold on the metal, so its binding includes that, and its first barriers aren't those of the whole molecule. Whether a search finds such a form is partly chance, and can make similar precursors' binding differ by over 2 eV. The precursor's carbon has no sink in the model's main runs, so any that stays shuts the face, and limits the growth by assumption. A lack of deposition by the precursor alone, or a window's upper end, is therefore no sign that it's stable. In the other limit, if its carbon can also become graphite with no barrier, which may be too easy, the precursor alone first goes on depositing at 225 °C in rev-vdW-DF2. Only bare C atoms and chains become graphite, so any other fragments can jam the face, and delay that by over 100 K.", "rev-vdW-DF2": 323.0, "r²SCAN+rVV10": 323.0, "optB88-vdW": 323.0, "RPBE": 323.0}], "agreement": {"margin": 25.0, "all methods but RPBE": {"on_each_member's_sign": {"agree": 3, "disagree": 0}, "on_each_pair's_order": {"agree": 0, "disagree": 0, "too_close_to_tell": 3}}, "all methods": {"on_each_member's_sign": {"agree": 3, "disagree": 0}, "on_each_pair's_order": {"agree": 0, "disagree": 0, "too_close_to_tell": 3}}, "r²SCAN+rVV10 against rev-vdW-DF2": {"on_each_member's_sign": {"agree": 3, "disagree": 0}, "on_each_pair's_order": {"agree": 0, "disagree": 0, "too_close_to_tell": 3}, "mean_difference": 0.0, "mean_absolute_difference_as_percent_of_the_mean_size": 0.0, "mean_absolute_difference_in_changes_between_members_as_percent_of_their_mean_size": null}, "optB88-vdW against rev-vdW-DF2": {"on_each_member's_sign": {"agree": 3, "disagree": 0}, "on_each_pair's_order": {"agree": 0, "disagree": 0, "too_close_to_tell": 3}, "mean_difference": 0.0, "mean_absolute_difference_as_percent_of_the_mean_size": 0.0, "mean_absolute_difference_in_changes_between_members_as_percent_of_their_mean_size": null}}}, {"quantity": "the lowest temperature at which the precursor by itself goes on depositing if its carbon can also become graphite with no barrier, in K", "methods_and_checks": ["Our own mean-field simulations of thermal ALD on one face of the film, every 25 °C from 50 to 650 °C, with rate constants from plane-wave DFT: rev-vdW-DF2's structures and vibrations, and each functional's single points. Doses are 10 Pa of the precursor for 2 s and 100 Pa of each co-reactant for 10 s. optB88-vdW is close kin to rev-vdW-DF2, and RPBE has no dispersion, which can give a molecule a false barrier to landing. The model has only the film's own surface and buries free carbon only where a quantity says so, so it can miss the decomposition that ends a real window. It assumes that by-products never return, so that an uphill cycle can run, that a dose of Si or B limits itself, and that just one layer of a compound film can react in a cycle, and mixes freely. It also assumes that H and a co-reactant's own species don't crowd the precursor's, though in DFT's layers they do. Many windows rest on that, so a note gives rev-vdW-DF2's value with shared crowding where it differs. Each cycle has its own list of steps, whose choice can change a carbon-bearing precursor's growth hundreds of times, and decide whether there is any. A full layer can jam, since a step's products need their whole size in it, which can give a false lack of growth. Growth can be very sensitive to those sizes: making one residue 7% smaller cut one cycle's a hundredfold, and giving fragments that differ only in H their own sizes, in place of one, moved some onsets by over 200 K, in several functionals alike. Growth counts as the film's where it's near its composition, the precursor doesn't go on depositing with its residues, and no one foreign solid stays favoured, with over one atom a nm² of its foreign elements on the face, through all the doses (in unlimited growth, the precursor's) of the last cycle, or of most of the last ones where they swing. One usually is after some dose, so a real film may be impure. Growth doesn't count as self-limited where a longer dose of the precursor, or of a co-reactant with Al or Zn, was found to raise the deposit steeply, to several layers. All four functionals put every checked deposition from a halide, a carbonyl or RuO4 too far uphill, by about half of its enthalpy's mean size, so a lack of growth, or etching, may be false even where they agree. This model missed our pass mark against published processes (70% of each outcome right, and temperatures within 50 K, better than guessing their median and 75% in order). So did an earlier version, whose cases guided its changes. It ran at its own doses, on flat faces, and is fitted to no case, but wasn't built blind to any. Growth counted, self-limited or not, at any temperature that the paper tried, unless one foreign solid stayed favoured. The figures are rev-vdW-DF2's. Its new cases are too few for a pass. Of 6 processes that grew the metal, it grew it in 3, but all of those are just old cases with one more dose. In 6 that grew an oxide or a nitride, it grew no metal, but nothing else either. For 7 precursors, its temperatures of decomposition were a mean 219 K from the published ones (42% of the absolute temperature; +162 K with its sign), or 120 K (23%; +40 K) if their carbon can become graphite, against 85 K for guessing their median. Many of the published ones are only upper bounds, and one is disputed. On the old cases, which are no test of the changes, it grew the metal in 19 of the 24 that did (RPBE in 4, and rev-vdW-DF2 in 2 if every adsorbate crowds every other), and wrongly in 3 of the 11 that didn't. It was off by 78 K (16%; +58 K) in 18 lowest reported temperatures of growth, against 47 K for guessing, and by 267 K (50%; +255 K) in 8 of decomposition, or 126 K (24%; +37 K) with graphite, against 86 K. Temperatures outside 50 to 650 °C count as those ends, and without graphite 9 of the 15 precursors didn't decompose below 650 °C. Most of the processes that grew the metal burn the ligands of Ru, Rh or Ir, and none confirms the model's growth from a chloride, or of a silicide or an aluminide. The model also missed our pass mark on published processes for Co, Cu, Ni, Pt, W and four nitrides, with no silicide or aluminide among them. They were listed beforehand, but the model was then changed after runs on closely related cycles, and a few weren't calculated. In rev-vdW-DF2 it grew the metal in 13 of 15 that did (7 if every adsorbate crowds every other, and 4 in RPBE), though two of those were only a Cu precursor's own decomposition. The count stayed at 13 until more of nitrogen's steps were added, which made it 14, but that came after these results had been seen, so the gain is no test. It grew the metal in just 2 of 12 more that had been set aside as poorer tests. It grew a conducting nitride in 2 of 10 that did, and only from 450 °C. Of 28 that gave an oxide, another nitride or nothing, it wrongly grew the conductor in 11 (4 with that crowding), and nothing in 14. With O₂ or O₃ as the only co-reactant, all 12 processes of Co, Cu, Ni and W really gave oxides, but it gave the metal in 7. It was off by a mean 122 K (23% of the absolute temperature; +89 K with its sign) in 11 lowest reported temperatures of growth, most of all on the nitrides, against 79 K for guessing their median. In 11 temperatures of decomposition, many only bounds and none on Cu or Ni, it was off by 264 K (51%; +264 K), or 135 K (26%; +84 K) with graphite, against 66 K. Those figures count as 650 °C the 2 that didn't grow below that, and the 7 that didn't decompose (1 with graphite)."], "members": [{"member": "Ru(0001)", "note": "No temperature can be given in RPBE. The precursor's carbon has no sink in the model's main runs, so any that stays shuts the face, and limits the growth by assumption. A lack of deposition by the precursor alone, or a window's upper end, is therefore no sign that it's stable. In the other limit, if its carbon can also become graphite with no barrier, which may be too easy, the precursor alone first goes on depositing at 250 °C in rev-vdW-DF2. Only bare C atoms and chains become graphite, so any other fragments can jam the face, and delay that by over 100 K.", "rev-vdW-DF2": 523.0, "r²SCAN+rVV10": 573.0, "optB88-vdW": 498.0}, {"member": "Ru(10-11)", "note": "No temperature can be given in RPBE. The precursor's carbon has no sink in the model's main runs, so any that stays shuts the face, and limits the growth by assumption. A lack of deposition by the precursor alone, or a window's upper end, is therefore no sign that it's stable. In the other limit, if its carbon can also become graphite with no barrier, which may be too easy, the precursor alone first goes on depositing at 300 °C in rev-vdW-DF2. Only bare C atoms and chains become graphite, so any other fragments can jam the face, and delay that by over 100 K.", "rev-vdW-DF2": 573.0, "r²SCAN+rVV10": 623.0, "optB88-vdW": 573.0}, {"member": "Ru(10-15)", "note": "With shared crowding, 423 K. At 150 °C in optB88-vdW; 100 °C in RPBE the deposit rises in step with the precursor's dose, though the precursor alone deposits almost nothing. That run has only the shared steps, and may crowd the precursor's own O, N or Si differently, so either result may be false. In the model all sites are alike, and each fragment and top has the best place that was found, so on this face every site can act as the step's edge, and the terraces have no paths of their own. As the precursor lands, a ligand already lets go of much of its hold on the metal, so its binding includes that, and its first barriers aren't those of the whole molecule. Whether a search finds such a form is partly chance, and can make similar precursors' binding differ by over 2 eV. The precursor's carbon has no sink in the model's main runs, so any that stays shuts the face, and limits the growth by assumption. A lack of deposition by the precursor alone, or a window's upper end, is therefore no sign that it's stable. In the other limit, if its carbon can also become graphite with no barrier, which may be too easy, the precursor alone first goes on depositing at 225 °C in rev-vdW-DF2. Only bare C atoms and chains become graphite, so any other fragments can jam the face, and delay that by over 100 K.", "rev-vdW-DF2": 498.0, "r²SCAN+rVV10": 548.0, "optB88-vdW": 448.0, "RPBE": 398.0}], "agreement": {"margin": 25.0, "all methods but RPBE": {"on_each_member's_sign": {"agree": 3, "disagree": 0}, "on_each_pair's_order": {"agree": 2, "disagree": 0, "too_close_to_tell": 1}}, "all methods": {"on_each_member's_sign": {"agree": 3, "disagree": 0}, "on_each_pair's_order": {"agree": 2, "disagree": 0, "too_close_to_tell": 1}}, "r²SCAN+rVV10 against rev-vdW-DF2": {"on_each_member's_sign": {"agree": 3, "disagree": 0}, "on_each_pair's_order": {"agree": 2, "disagree": 0, "too_close_to_tell": 1}, "mean_difference": 50.0, "mean_absolute_difference_as_percent_of_the_mean_size": 9.4, "mean_absolute_difference_in_changes_between_members_as_percent_of_their_mean_size": 0.0}, "optB88-vdW against rev-vdW-DF2": {"on_each_member's_sign": {"agree": 3, "disagree": 0}, "on_each_pair's_order": {"agree": 2, "disagree": 0, "too_close_to_tell": 1}, "mean_difference": -25.0, "mean_absolute_difference_as_percent_of_the_mean_size": 4.7, "mean_absolute_difference_in_changes_between_members_as_percent_of_their_mean_size": 66.7}}}, {"quantity": "the width of the film's window of self-limited growth up to 400 °C, in K (25 for each temperature in it)", "methods_and_checks": ["Our own mean-field simulations of thermal ALD on one face of the film, every 25 °C from 50 to 650 °C, with rate constants from plane-wave DFT: rev-vdW-DF2's structures and vibrations, and each functional's single points. Doses are 10 Pa of the precursor for 2 s and 100 Pa of each co-reactant for 10 s. optB88-vdW is close kin to rev-vdW-DF2, and RPBE has no dispersion, which can give a molecule a false barrier to landing. The model has only the film's own surface and buries free carbon only where a quantity says so, so it can miss the decomposition that ends a real window. It assumes that by-products never return, so that an uphill cycle can run, that a dose of Si or B limits itself, and that just one layer of a compound film can react in a cycle, and mixes freely. It also assumes that H and a co-reactant's own species don't crowd the precursor's, though in DFT's layers they do. Many windows rest on that, so a note gives rev-vdW-DF2's value with shared crowding where it differs. Each cycle has its own list of steps, whose choice can change a carbon-bearing precursor's growth hundreds of times, and decide whether there is any. A full layer can jam, since a step's products need their whole size in it, which can give a false lack of growth. Growth can be very sensitive to those sizes: making one residue 7% smaller cut one cycle's a hundredfold, and giving fragments that differ only in H their own sizes, in place of one, moved some onsets by over 200 K, in several functionals alike. Growth counts as the film's where it's near its composition, the precursor doesn't go on depositing with its residues, and no one foreign solid stays favoured, with over one atom a nm² of its foreign elements on the face, through all the doses (in unlimited growth, the precursor's) of the last cycle, or of most of the last ones where they swing. One usually is after some dose, so a real film may be impure. Growth doesn't count as self-limited where a longer dose of the precursor, or of a co-reactant with Al or Zn, was found to raise the deposit steeply, to several layers. All four functionals put every checked deposition from a halide, a carbonyl or RuO4 too far uphill, by about half of its enthalpy's mean size, so a lack of growth, or etching, may be false even where they agree. This model missed our pass mark against published processes (70% of each outcome right, and temperatures within 50 K, better than guessing their median and 75% in order). So did an earlier version, whose cases guided its changes. It ran at its own doses, on flat faces, and is fitted to no case, but wasn't built blind to any. Growth counted, self-limited or not, at any temperature that the paper tried, unless one foreign solid stayed favoured. The figures are rev-vdW-DF2's. Its new cases are too few for a pass. Of 6 processes that grew the metal, it grew it in 3, but all of those are just old cases with one more dose. In 6 that grew an oxide or a nitride, it grew no metal, but nothing else either. For 7 precursors, its temperatures of decomposition were a mean 219 K from the published ones (42% of the absolute temperature; +162 K with its sign), or 120 K (23%; +40 K) if their carbon can become graphite, against 85 K for guessing their median. Many of the published ones are only upper bounds, and one is disputed. On the old cases, which are no test of the changes, it grew the metal in 19 of the 24 that did (RPBE in 4, and rev-vdW-DF2 in 2 if every adsorbate crowds every other), and wrongly in 3 of the 11 that didn't. It was off by 78 K (16%; +58 K) in 18 lowest reported temperatures of growth, against 47 K for guessing, and by 267 K (50%; +255 K) in 8 of decomposition, or 126 K (24%; +37 K) with graphite, against 86 K. Temperatures outside 50 to 650 °C count as those ends, and without graphite 9 of the 15 precursors didn't decompose below 650 °C. Most of the processes that grew the metal burn the ligands of Ru, Rh or Ir, and none confirms the model's growth from a chloride, or of a silicide or an aluminide. The model also missed our pass mark on published processes for Co, Cu, Ni, Pt, W and four nitrides, with no silicide or aluminide among them. They were listed beforehand, but the model was then changed after runs on closely related cycles, and a few weren't calculated. In rev-vdW-DF2 it grew the metal in 13 of 15 that did (7 if every adsorbate crowds every other, and 4 in RPBE), though two of those were only a Cu precursor's own decomposition. The count stayed at 13 until more of nitrogen's steps were added, which made it 14, but that came after these results had been seen, so the gain is no test. It grew the metal in just 2 of 12 more that had been set aside as poorer tests. It grew a conducting nitride in 2 of 10 that did, and only from 450 °C. Of 28 that gave an oxide, another nitride or nothing, it wrongly grew the conductor in 11 (4 with that crowding), and nothing in 14. With O₂ or O₃ as the only co-reactant, all 12 processes of Co, Cu, Ni and W really gave oxides, but it gave the metal in 7. It was off by a mean 122 K (23% of the absolute temperature; +89 K with its sign) in 11 lowest reported temperatures of growth, most of all on the nitrides, against 79 K for guessing their median. In 11 temperatures of decomposition, many only bounds and none on Cu or Ni, it was off by 264 K (51%; +264 K), or 135 K (26%; +84 K) with graphite, against 66 K. Those figures count as 650 °C the 2 that didn't grow below that, and the 7 that didn't decompose (1 with graphite)."], "members": [{"member": "Ru(0001)", "note": "With shared crowding, 0 K. The precursor's own deposition leaves 75 K of rev-vdW-DF2's window if its carbon can also become graphite with no barrier. At 300 °C rev-vdW-DF2 favours solid C after Ru(cymene)(chd), by 0.74 eV an atom; and RuO2 after O2, by 0.68 eV an atom. The model keeps such atoms on top, for another dose to remove, so a real film may be less pure, or that solid. The precursor's carbon has no sink in the model's main runs, so any that stays shuts the face, and limits the growth by assumption. A lack of deposition by the precursor alone, or a window's upper end, is therefore no sign that it's stable. In the other limit, if its carbon can also become graphite with no barrier, which may be too easy, the precursor alone first goes on depositing at 250 °C in rev-vdW-DF2. Only bare C atoms and chains become graphite, so any other fragments can jam the face, and delay that by over 100 K. RuO2 leaves as fast as its vapour pressure in the model allows at 500 °C in RPBE. That rate is an upper bound, and the pressure can be several powers of ten off, so any etching, onset or end of growth there is unsure. Up to 400 °C the film is etched as RuO4 in only some functionals (350 to 400 °C in RPBE), so that may be their error.", "rev-vdW-DF2": 250.0, "r²SCAN+rVV10": 225.0, "optB88-vdW": 250.0, "RPBE": 0.0}, {"member": "Ru(10-11)", "note": "With shared crowding, 25 K. The precursor's own deposition leaves 200 K of rev-vdW-DF2's window if its carbon can also become graphite with no barrier. At 250 °C rev-vdW-DF2 favours solid C after Ru(cymene)(chd), by 0.54 eV an atom; and RuO2 after O2, by 0.72 eV an atom. The model keeps such atoms on top, for another dose to remove, so a real film may be less pure, or that solid. The precursor's carbon has no sink in the model's main runs, so any that stays shuts the face, and limits the growth by assumption. A lack of deposition by the precursor alone, or a window's upper end, is therefore no sign that it's stable. In the other limit, if its carbon can also become graphite with no barrier, which may be too easy, the precursor alone first goes on depositing at 300 °C in rev-vdW-DF2. Only bare C atoms and chains become graphite, so any other fragments can jam the face, and delay that by over 100 K. RuO3 leaves as fast as its vapour pressure in the model allows at 625 to 650 °C in r²SCAN+rVV10. That rate is an upper bound, and the pressure can be several powers of ten off, so any etching, onset or end of growth there is unsure. At 225 °C in rev-vdW-DF2; 275 °C in r²SCAN+rVV10 the cycles don't settle, but swing, and their mean is given. Such swings need the model's uniform layer, and may not be real. Up to 400 °C the film is etched as RuO4 in only some functionals (325 to 400 °C in RPBE), so that may be their error. Near or below the simulated amounts of O*, DFT's layers rebuild the face or react, so their saturation is unsure, and a real face may go on reacting.", "rev-vdW-DF2": 325.0, "r²SCAN+rVV10": 225.0, "optB88-vdW": 300.0, "RPBE": 0.0}, {"member": "Ru(10-15)", "note": "With shared crowding, 50 K. The precursor's own deposition leaves 100 K of rev-vdW-DF2's window if its carbon can also become graphite with no barrier. At 275 °C rev-vdW-DF2 favours solid C after Ru(cymene)(chd), by 0.25 eV an atom; and RuO2 after O2, by 0.70 eV an atom; and C after H2, by 0.19 eV an atom. The model keeps such atoms on top, for another dose to remove, so a real film may be less pure, or that solid. At 150 °C in optB88-vdW; 100 °C in RPBE the deposit rises in step with the precursor's dose, though the precursor alone deposits almost nothing. That run has only the shared steps, and may crowd the precursor's own O, N or Si differently, so either result may be false. In the model all sites are alike, and each fragment and top has the best place that was found, so on this face every site can act as the step's edge, and the terraces have no paths of their own. As the precursor lands, a ligand already lets go of much of its hold on the metal, so its binding includes that, and its first barriers aren't those of the whole molecule. Whether a search finds such a form is partly chance, and can make similar precursors' binding differ by over 2 eV. The precursor's carbon has no sink in the model's main runs, so any that stays shuts the face, and limits the growth by assumption. A lack of deposition by the precursor alone, or a window's upper end, is therefore no sign that it's stable. In the other limit, if its carbon can also become graphite with no barrier, which may be too easy, the precursor alone first goes on depositing at 225 °C in rev-vdW-DF2. Only bare C atoms and chains become graphite, so any other fragments can jam the face, and delay that by over 100 K. RuO2 or RuO3 leaves as fast as its vapour pressure in the model allows at 550 to 650 °C in rev-vdW-DF2; 600 to 650 °C in r²SCAN+rVV10; 525 to 650 °C in optB88-vdW; 400 to 575 °C in RPBE. That rate is an upper bound, and the pressure can be several powers of ten off, so any etching, onset or end of growth there is unsure. Growth counts as self-limited at 350 to 450 °C in rev-vdW-DF2; 375 to 425 °C in optB88-vdW, though it's unlimited at a lower temperature. Only thresholds tell the two apart, so it may still rise in step with the dose. Up to 400 °C the film is etched as RuO4 in only some functionals (400 °C in RPBE), so that may be their error.", "rev-vdW-DF2": 250.0, "r²SCAN+rVV10": 150.0, "optB88-vdW": 50.0, "RPBE": 0.0}], "agreement": {"margin": 25.0, "all methods but RPBE": {"on_each_member's_sign": {"agree": 3, "disagree": 0}, "on_each_pair's_order": {"agree": 1, "disagree": 0, "too_close_to_tell": 2}}, "all methods": {"on_each_member's_sign": {"agree": 0, "disagree": 0, "too_close_to_tell": 3}, "on_each_pair's_order": {"agree": 0, "disagree": 0, "too_close_to_tell": 3}}, "r²SCAN+rVV10 against rev-vdW-DF2": {"on_each_member's_sign": {"agree": 3, "disagree": 0}, "on_each_pair's_order": {"agree": 1, "disagree": 0, "too_close_to_tell": 2}, "mean_difference": -75.0, "mean_absolute_difference_as_percent_of_the_mean_size": 27.3, "mean_absolute_difference_in_changes_between_members_as_percent_of_their_mean_size": 100.0}, "optB88-vdW against rev-vdW-DF2": {"on_each_member's_sign": {"agree": 3, "disagree": 0}, "on_each_pair's_order": {"agree": 2, "disagree": 0, "too_close_to_tell": 1}, "mean_difference": -75.0, "mean_absolute_difference_as_percent_of_the_mean_size": 27.3, "mean_absolute_difference_in_changes_between_members_as_percent_of_their_mean_size": 266.7}, "RPBE against rev-vdW-DF2": {"on_each_member's_sign": {"agree": 0, "disagree": 0, "too_close_to_tell": 3}, "on_each_pair's_order": {"agree": 0, "disagree": 0, "too_close_to_tell": 3}, "mean_difference": -275.0, "mean_absolute_difference_as_percent_of_the_mean_size": 100.0, "mean_absolute_difference_in_changes_between_members_as_percent_of_their_mean_size": 100.0}}}]}